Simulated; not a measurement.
{"formula": "Ag2B2SeS3", "space_group": "C2", "property": "effective masses", "method": {"name": "r²SCAN without spin–orbit coupling or phonons, as the bare bands' conductivity masses, averaged over each edge's carriers at 300 K", "program": "The DFT code and BoltzTraP2 26.3.1", "known_error": "In our tests against HSE06 with spin–orbit coupling, r²SCAN's mean masses were 8% off for the electrons of 12 semiconductors and 13% off for the holes of nine, which were mostly too light."}, "notes": ["A carrier's mass is the harmonic mean over directions.", "The distance to the next band is the least at one k-point, among the states within 0.1 eV of the edge.", "Coordinates of k are in the reciprocal axes of the conventional cell.", "The remaining notes are on the crystal's structure and ground state.", "r²SCAN puts Cu's and Ag's filled d levels too high, so such a compound's gap is typically 0.6 to 1.1 eV too narrow, and can close."], "values": {"electron_mass_mₑ": 0.39, "electron_masses_by_direction_mₑ": {"at 11° from the normal to the bc plane": 0.31, "along b": 0.43, "at 11° from c": 0.47}, "electron_density_of_states_mass_mₑ": 0.39, "effective_density_of_conduction_states_at_300_K_per_cm3": 6e+18, "conduction_bottom_at": "Γ", "distance_to_the_next_conduction_band_eV": 0.6, "hole_mass_mₑ": 1.1, "hole_masses_by_direction_mₑ": {"at 23° from the normal to the bc plane": 0.86, "along b": 1.1, "at 23° from c": 1.5}, "hole_density_of_states_mass_mₑ": 1.5, "effective_density_of_valence_states_at_300_K_per_cm3": 4.5e+19, "valence_top_at": "zone-boundary point k = (1, 0, −0.5)", "distance_to_the_next_valence_band_eV": 0.1}, "structure": {"cell": {"a": 10.075, "b": 5.472, "c": 5.699, "beta": 121.21}, "sites": [["Ag", "4c", 0.1391, 0, 0.8991], ["B", "4c", 0.1289, 0.463, 0.3893], ["Se", "2a", 0, 0.6348, 0], ["S", "2b", 0, 0.296, 0.5], ["S", "4c", 0.2593, 0.2235, 0.3529]], "relaxed_in": "r²SCAN", "starting_structure": "a guess, made by putting other elements into a known structure and scaling its cell"}, "ground_state": {"method": "r²SCAN", "program": "dft", "energy_above_hull_meV_per_atom": 83, "magnetic_order": "none"}, "run_times": {"this_property": ["r²SCAN single point with band energies, 2 runs (8 atoms, 72 k-points): 7 s (bands at 1 k-point) and 19 s (bands at 114 k-points) on 4 vCPUs (AMD EPYC).", "r²SCAN single point with band energies, 4 runs (8 atoms, 72 k-points): from 6 s (bands at 320 k-points) to 12 s (bands at 258 k-points) on 16 vCPUs (AMD EPYC), summing to 37 s.", "BoltzTraP2, band interpolation and Boltzmann transport (8 atoms, 3 bands, 634 irreducible k-points): 8 s on 4 vCPUs (Intel Xeon).", "Together these used 12 vCPU-minutes."]}}